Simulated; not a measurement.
{"what": "One Ar atom of 25 eV hits α-quartz SiO₂(0001) with 9.7 geminal silanols per nm², after 9.7 exchanges per nm² of OH for Cl, along the normal, as an ion from a plasma would", "aimed_at": "a point 0.1 Å from the highest Si atom", "series": "Other records change one of the energy, the projectile, the angle, the aim and the surface.", "method": "Born–Oppenheimer dynamics on r²SCAN forces from plane-wave PAW DFT in VASP, at a cutoff of 400 eV, with the PAW files Si_GW, O_GW_new, H_GW, Cl_h and Ar_GW, the Γ point, Gaussian smearing of 0.08 eV and no dipole correction. Our script moved the atoms by velocity Verlet, with a varying time step. The slab was relaxed in r²SCAN, to forces of 0.04 eV/Å, and starts at rest, with no thermal or zero-point motion. The Ar arrives as a neutral atom with 25 eV far from the surface, and stands for an ion that has been neutralised on its way in. The atoms at the slab's back are on weak springs, with friction and a mass of at least 16 daltons, so that they take up the shock as a deep solid would. Atoms over 4.8 Å to the side of the first contact have a weaker friction, which takes up what would have spread sideways, unless the projectile has touched them or they're off their sites. Spin-polarised states are tried as atoms come loose. They're also tried every 70 steps while a bond is broken. From 322 fs on, up to 32 more trials come every four steps while a recoil of B, C, N, O, S, Se, Mo or W that has been torn from its bonds has no moment, or has come back with a high spin (when a lower one is tried), and up to 20 of them every ten steps while a bond is broken and there's no spin. A torn recoil counts as loose. If a trial's state is lower, and the atom or group that gains the moment is loose, that gets the difference back as motion, having been pulled back by too high a state. Otherwise the difference is lost. Whatever comes clear of the slab is taken out of the cell, and its energy is corrected for the rest of its way by calculating it and the slab apart. The run ends 60 fs after the last atom had 1 eV or was on its way out, or at a limit of time or steps. It goes on for up to 510 fs after the hardest collision while a halogen, or a projectile heavier than He, is driven in and most of the energy is potential, since it may then rebound. This one first stopped at 322 fs, and was continued in case a displaced atom had been slow only at its turning point. If a bond has changed, an atom other than H is over 2 Å from its place, or the slab has gained or lost an atom, it's then relaxed with its back held, which is a sudden quench.", "surface": "The slab was cut from the bulk crystal, with five planes of Si. Its lowest layers are held at the bulk's places, and their cut bonds are capped with OH. Its top was annealed with the learned potential PET-MAD-S 1.6, and r²SCAN+rVV10 then chose among several forms. The modified layer is the lowest of 58,561 structures that a search on learned potentials tried, of which r²SCAN+rVV10 in our DFT code relaxed and ranked the best. It needn't be the form that a plasma leaves. The cell is Si₃₅Cl₁₄O₇₀H₁₄, over 144 Å², and 10.8 Å thick. Here only 49 atoms count as its back, and the rest are free. Before the impact, as judged by distance, 14 of the cell's 14 Cl atoms are already bonded to the host (as 3 SiCl, 4 SiCl₂ and 1 SiCl₃).", "known_errors": "This is one trajectory, and no yield or mean. The first collision changes smoothly with the aim and the energy, but what leaves and what damage stays can change wholly with a shift of a few tenths of an Å, as a real surface's vibrations would bring. The surface is undamaged, where one under a plasma is soon disordered. The electrons stay in their ground state, so an ion's neutralisation energy and any heating of the electrons are left out. Along the part of its path that lies no more than 1 Å outside the slab, Lindhard and Scharff's formula puts the projectile's loss to them at 0.7 eV (3% of its energy), which is only a rough guide for so slow an atom, and ignores the slab's gap, which should lessen it. The usual cells' sizes and frictions were tested with the learned potential NEP89 and a ZBL repulsion, on 780 impacts of Ar at 25 to 75 eV on 13 surfaces, against cells of about 800 to 1,500 atoms, which for the amorphous ones were wider but no deeper. The projectile's fate was the same in 97%, and the energy that it kept differed by a mean 0.4% of the impact's. Where either cell lost an atom off its top, both lost as many in about 70%. The counts of broken bonds differed by 28% of their mean. This sort of impact hasn't been checked against measurements.", "depths": "Depths count down from the host's top, which is the highest atom of its own elements in the slab at rest, outside any loose molecule, and are negative above that. Bonds are judged by distance.", "first_atoms_near_the_line_of_flight_in_r²SCAN": [{"atom": "Cl", "depth_Å": -1.52, "off_the_line_by_Å": 1.31, "bonded_to": "1 Si", "its_shortest_bond_Å": 2.02, "Bader_charge_e": -0.74}, {"atom": "Si", "depth_Å": 0.0, "off_the_line_by_Å": 0.1, "bonded_to": "2 Cl and 2 O", "its_shortest_bond_Å": 1.61, "Bader_charge_e": 3.09}, {"atom": "Cl", "depth_Å": -0.72, "off_the_line_by_Å": 1.95, "bonded_to": "1 Si", "its_shortest_bond_Å": 2.02, "Bader_charge_e": -0.75}, {"atom": "O", "depth_Å": 0.44, "off_the_line_by_Å": 1.47, "bonded_to": "2 Si", "its_shortest_bond_Å": 1.62, "Bader_charge_e": -1.61}], "outcome_in_r²SCAN": "The Ar is reflected, and keeps 2.80 eV (11.2% of its energy). Nothing else leaves within 535 fs. No bond is left broken or new.", "the_trajectory_in_r²SCAN": {"fs": 535, "steps": 199, "the_projectile's_greatest_depth_Å": -1.49, "its_closest_approaches_Å": {"Cl": 1.9, "O": 2.27, "Si": 1.93}, "what_came_clear": [{"what": "Ar", "through": "the top", "clear_after_fs": 116, "kinetic_energy_far_away_eV": 2.8, "degrees_from_the_normal": 30, "turned_by_degrees": 150, "cost_of_the_rest_of_its_way_when_taken_out_eV": 0.03}], "greatest_kinetic_energy_of_one_of_the_slab's_atoms_eV": {"Si": {"in_the_trajectory": 1.98, "from_a_head-on_collision_of_two_free_atoms": 24.24}, "O": {"in_the_trajectory": 0.59, "from_a_head-on_collision_of_two_free_atoms": 20.42}, "Cl": {"in_the_trajectory": 7.98, "from_a_head-on_collision_of_two_free_atoms": 24.91}}, "where_the_energy_is_at_the_end_eV": {"the_motion_of_all_that_left": 2.8, "the_motion_of_all_that_stayed": 4.08, "potential_energy": 4.79, "taken_up_by_friction": 13.47, "lost_by_the_total's_error": -0.12}, "some_steps": {"columns": ["fs", "the projectile's depth, Å", "its kinetic energy, eV", "its nearest atom, Å", "the slab's kinetic energy, eV", "the potential energy, eV"], "rows": [[1.2, -4.94, 25.0, "Cl 3.66", 0.0, 0.0], [7.1, -4.29, 24.89, "Cl 3.06", 0.0, 0.09], [13.0, -3.65, 24.04, "Cl 2.50", 0.01, 0.93], [19.0, -3.02, 20.26, "Cl 2.05", 0.36, 4.36], [24.1, -2.56, 14.94, "Cl 1.90", 2.39, 7.67], [26.9, -2.35, 12.78, "Cl 1.96", 4.44, 7.75], [36.6, -1.79, 7.22, "Si 1.97", 9.26, 8.48], [50.6, -1.49, 4.41, "Si 2.14", 9.81, 10.69], [65.7, -1.58, 3.18, "Cl 2.30", 9.0, 12.7], [83.2, -1.97, 2.57, "Cl 2.59", 9.28, 12.92], [101.2, -2.53, 2.82, "Cl 3.41", 6.23, 15.6], [143.2, null, null, null, 7.72, 13.31], [517.2, null, null, null, 4.35, 4.91]]}}, "the_hardest_collision": {"about": "The step with the greatest force on the projectile, before anything had left. Its potential energy counts from the slab at rest and the projectile far away, and is a single point in each method on r²SCAN's structures.", "fs": 24.1, "depth_Å": -2.56, "nearest_atom": "Cl", "distance_Å": 1.9, "r²SCAN_force_eV_per_Å": 20.7, "the_projectile's_kinetic_energy_eV": 14.94, "potential_energy_eV": {"r²SCAN": 7.67, "r²SCAN+rVV10": 7.55, "PBEsol": 7.05, "RPBE": 7.88}, "the_methods'_spread": "0.83 eV, which is 3% of the impact's energy"}, "starting_structure": {"about": "36 atoms at and beneath the first contact, relaxed in r²SCAN. All places are in Cartesian Å, with x and y from the aim, and z from the host's top. The line of flight crosses x = y = 0 at z = 0.00.", "cell": [[6.439, 11.153, 0.0], [-12.878, 0.0, 0.0], [0.0, 0.0, 24.8]], "r²SCAN_gap_on_these_k-points_eV": 5.99, "atoms": ["Cl -0.34 1.26 1.52", "Cl -3.81 -0.08 1.01", "Cl 2.63 2.49 0.97", "Cl -0.72 -1.81 0.72", "Cl 2.76 -2.55 0.72", "Cl 0.86 5.18 0.53", "Cl -2.62 -4.26 0.27", "Si -0.09 -0.03 0.00", "Si -4.95 -1.28 -0.15", "Cl -2.65 2.71 -0.20", "Si 1.79 3.67 -0.41", "O 1.46 -0.17 -0.44", "Si 2.29 -1.49 -0.92", "Si -3.23 4.47 -0.94", "Si -1.34 -5.06 -1.06", "O -0.95 0.38 -1.29", "O -4.07 -1.89 -1.37", "O -0.05 -4.18 -1.43", "O 2.97 4.06 -1.43", "O 3.69 -1.10 -1.59", "Cl 0.42 2.87 -1.67", "O 4.93 1.13 -2.02", "O 1.42 -2.21 -2.08", "Si 0.43 -3.32 -2.71", "Si 4.09 -0.06 -2.76", "Si -1.29 0.49 -2.87", "Si -3.84 -1.50 -2.93", "O -2.56 -0.52 -3.02", "O -1.88 1.91 -3.41", "O 2.73 0.52 -3.43", "O -0.83 -2.64 -3.44", "O 0.06 0.26 -3.77", "O 1.15 -4.21 -3.84", "Si 1.52 0.28 -4.49", "Si -1.98 -2.89 -4.56", "O 1.66 -1.18 -5.19"]}, "run_times": ["r²SCAN relaxation in VASP (133 atoms): 1,722 s on 32 vCPUs (AMD EPYC).", "single points of a free atom or molecule in VASP, in several spin states (r²SCAN) (1 atoms): 32 s on 16 vCPUs (AMD EPYC).", "a leg of a r²SCAN trajectory in VASP, 2 runs (134 atoms): 3,734 to 5,440 s each on 32 vCPUs (AMD EPYC).", "single points in VASP (r²SCAN, r²SCAN+rVV10, PBEsol, RPBE), 2 runs (133 to 134 atoms): 296 to 381 s each on 32 vCPUs (Intel Xeon).", "single points of a free atom or molecule in VASP, in several spin states (r²SCAN, r²SCAN+rVV10, PBEsol, RPBE) (1 atoms): 54 s on 16 vCPUs (AMD EPYC).", "r²SCAN single point in VASP, with Bader's charges by critic2 (133 atoms): 172 s on 32 vCPUs (AMD EPYC)."]}